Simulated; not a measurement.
{"material": "P-4m2 InGaP₂(100) [zincblende (110)] on Ibam SiSe₂(010)", "family": "junctions of semiconductors and insulators", "design": {"substrate": "SiSe2", "film": "InGaP2", "fit": 1}, "method": "One abrupt interface between two stoichiometric slabs in vacuum, at 0 K, with the film strained to the substrate. Indices are on the axes of each space group's standard setting. Each crystal was relaxed beforehand in r²SCAN+rVV10 in VASP. The learned potential PET-MAD ranked its faces and endings, and with D3 chose the arrangement, and but for magnetic metals and some other magnets set the film's thinning and inner displacements and each slab's far face, which DFT holds as they are. r²SCAN+rVV10 in our DFT code (PAW, 480 eV, dipole correction) relaxed up to 6 Å on each side of the interface, and the same atoms of each slab alone, for up to three pairs of endings. The values are those of the pair with the highest work of separation less the cost of its two cuts, which is the potential's less what the bare slabs gain in DFT. Band edges are those of the unstrained bulk crystals in HSE06, plus any spin–orbit shift from r²SCAN in VASP, lined up by the atoms' potentials in each slab's middle, and followed to the interface along any field there.", "check_against_measurements": {"summary": "The valence offsets were compared with published measurements on 103 pairs, whatever face was measured, and the conduction offsets on 40, many of them derived from measured gaps. They were 0.91 and 0.93 eV off (root mean square). Half of the valence offsets were within 0.38 eV, but 19 missed by over 1 eV, and the worst by 3.9 eV. Sorted afterwards, those with a face that is said to be made neutral by a partly filled plane, or with a warning of a field, did no better than predicting no change, and those with a gap of over 6 eV were about 1.2 eV off. The work and the dipole are unchecked. About a fifth of the library was added after this comparison: most of its magnets, ordered alloys and semimetals, every crystal of over 24 atoms, and those with Pr, Nd or a noble gas.", "properties": {"valence offset": {"bar": "missed, with a mean error in a change of 0.92 eV, against a bar of 0.35 and 1.76 for predicting no change", "least_change_taken_as_resolved": "0.95 eV"}, "conduction offset": {"bar": "missed, with a mean error in a change of 0.70 eV, against a bar of 0.35 and 1.42 for predicting no change", "least_change_taken_as_resolved": "0.95 eV"}}}, "known_limit": "Our DFT code often warns that a k-mesh, which is shifted off Γ, lacks the crystal's symmetry. For 107 bulk crystals with that warning, the HSE06 gaps were within 0.1 eV of VASP's. Its effect on the slabs is untested.", "warnings": ["Under this face, InGaP₂'s ordered cell has planes with unlike shares of In and Ga, where a random alloy's are alike. So its bare levels and the values belong to this ordering and ending, and needn't be the alloy's.", "InGaP₂ is a small ordered cell, which stands for a crystal whose mixed atoms are usually disordered. Its gap and band edges may differ from a random one's by a few tenths of an eV.", "Nothing tests how far the two crystals would react in time, or whether this interface could be grown. Other faces, endings or oxygen contents can give very different values."], "substrate": {"formula": "SiSe2", "space_group": "Ibam", "lattice_lengths_A": [6.008, 9.642, 5.851], "face": "(010)", "cells_in_the_ending": 1, "outer_planes_before_relaxing": "Se₂, Si₂ at 1.2 Å, Se₂ at 2.4 Å", "on_the_relaxed_bare_face": "each element's outermost atom lies at a depth of 0.0 Å for Se and 1.2 Å for Si", "hse06_gap_eV": 2.66, "r2scan_rvv10_gap_without_spin_orbit_coupling_eV": 2.04, "spin_orbit_coupling_included": true, "bare_ionisation_energy_eV": 6.22, "bare_electron_affinity_eV": 3.56}, "film": {"formula": "InGaP2", "space_group": "P-4m2", "lattice_lengths_A": [3.985, 3.985, 5.709], "face": "(100)", "cells_in_the_ending": 1, "outer_planes_before_relaxing": "InP, GaP at 2.0 Å", "on_the_relaxed_bare_face": "each element's outermost atom lies at a depth of 0.0 Å for P, 0.6 Å for In and 2.1 Å for Ga", "note": "The lattice lengths are the unstrained crystal's, and the bare levels the strained film's.", "hse06_gap_eV": 1.78, "r2scan_rvv10_gap_without_spin_orbit_coupling_eV": 1.39, "spin_orbit_coupling_included": true, "bare_ionisation_energy_eV": 5.48, "bare_electron_affinity_eV": 3.7}, "fit": "3 cells of InGaP₂(100) on 2 of SiSe₂(010), with [001] along [001], in 70.3 Å² and 120 atoms; the film is strained by +2.5% and +0.5% in the plane and −1.0% along its normal", "values": {"valence_offset_eV": 1.07, "conduction_offset_eV": 0.19, "work_of_separation_J_per_m2": 0.19, "shortest_distance_across_A": 3.38, "interface_dipole_eV": 0.33, "alignment": "staggered (type II), with the lower conduction edge in SiSe₂ and the higher valence edge in InGaP₂"}, "standard_errors": {}, "definitions": {"valence_offset_eV": "The film's valence edge less the substrate's.", "conduction_offset_eV": "The film's conduction edge less the substrate's.", "work_of_separation_J_per_m2": "The energy to part the interface into two relaxed slabs, with the film still strained.", "shortest_distance_across_A": "The shortest distance between an atom of the substrate and one of the film.", "interface_dipole_eV": "How far joining raises the film's levels against the substrate's, from where a common vacuum level puts them."}, "search": ["the learned potential PET-MAD, with D3's dispersion, relaxed 32 placings of 2 pairs of endings, and has a work of separation of 0.21 J/m² for this one", "SiSe₂ ends, before relaxing and in one cell of its face, in Se₂, Si₂ at 1.2 Å, Se₂ at 2.4 Å", "InGaP₂ ends, before relaxing and in one cell of its face, in InP, GaP at 2.0 Å", "InGaP₂'s indices are on its ordered cell's axes, and its (100) is the (110) face of its parent zincblende"], "other_endings": ["in the same DFT with InGaP₂ ending in GaP, InP at 2.0 Å, which ranks 0.03 J/m² behind: valence offset +0.54 eV, conduction offset −0.33 eV, dipole +0.12 eV and work of separation 0.16 J/m², with a bare ionisation energy of 5.79 eV for InGaP₂ and P–Se nearest across (its joined cell's furthest atom, of Ga, moved 0.61 Å)"], "bonding": "shortest distance across 3.38 Å (P–Se, the film's atom first); contacts within 1.17 times their covalent radii and 0.7 Å of both atoms' shortest: none", "structure": {"cell_A": [[5.851, 0.0, 0.0], [0.0, 12.015, 0.0], [0.0, 0.0, 56.0]], "symbols": "Se Se Si Si Se Se Se Se Si Si Se Se Se Se Si Si Se Se Se Se Si Si Se Se Se Se Si Si Se Se Se Se Si Si Se Se Se Se Si Si Se Se Se Se Si Si Se Se Ga P In P Ga P In P Ga P In P Ga P In P Ga P In P Ga P In P Ga P In P Ga P In P Ga P In P Ga P In P Ga P In P Ga P In P Ga P In P Ga P In P Ga P In P Ga P In P Ga P In P Ga P In P", "substrate_atoms": 48, "positions_from_the_learned_potential_A": [[5.85, 4.27, 7.0], [2.92, 1.77, 6.99], [4.39, 3.01, 8.22], [1.46, 3.01, 8.21], [5.85, 1.74, 9.42], [2.92, 4.28, 9.43], [2.93, 1.28, 11.88], [0.0, 4.73, 11.88], [1.46, 0.0, 13.08], [4.39, 0.0, 13.08], [2.93, 4.73, 14.27], [0.0, 1.28, 14.27], [0.0, 4.29, 16.7], [2.93, 1.72, 16.7], [4.39, 3.0, 17.9], [1.46, 3.0, 17.9], [0.0, 1.72, 19.09], [2.93, 4.29, 19.09], [2.59, 1.29, 21.44], [0.51, 4.73, 22.17], [1.13, 0.1, 22.72], [4.09, 0.1, 22.67], [3.44, 5.53, 24.6], [5.51, 1.44, 23.81], [5.85, 10.27, 7.0], [2.92, 7.78, 6.99], [4.39, 9.02, 8.22], [1.46, 9.02, 8.21], [5.85, 7.75, 9.42], [2.92, 10.29, 9.43], [2.93, 7.29, 11.88], [0.0, 10.73, 11.88], [1.46, 6.01, 13.08], [4.39, 6.01, 13.08], [2.93, 10.73, 14.27], [0.0, 7.29, 14.27], [0.0, 10.29, 16.7], [2.93, 7.73, 16.7], [4.39, 9.01, 17.9], [1.46, 9.01, 17.9], [0.0, 7.73, 19.09], [2.93, 10.29, 19.09], [3.42, 7.16, 21.51], [5.55, 10.75, 21.58], [1.94, 6.29, 23.02], [4.91, 6.29, 23.0], [2.64, 10.96, 24.03], [0.5, 7.85, 23.8], [5.04, 1.41, 48.33], [3.98, 11.42, 49.01], [2.48, 11.42, 46.92], [0.92, 1.41, 46.76], [5.38, 1.41, 44.8], [4.04, 11.42, 44.87], [2.47, 11.42, 42.86], [0.9, 1.41, 42.86], [5.4, 1.4, 40.89], [4.07, 11.41, 40.89], [2.47, 11.42, 38.92], [0.9, 1.41, 38.92], [5.4, 1.4, 36.94], [4.07, 11.41, 36.95], [2.47, 11.42, 34.97], [0.9, 1.41, 34.97], [5.4, 1.4, 33.0], [4.07, 11.41, 33.0], [2.48, 11.41, 31.02], [0.89, 1.4, 31.05], [5.42, 1.4, 29.05], [4.08, 11.42, 29.01], [2.15, 11.42, 27.39], [0.76, 1.42, 27.01], [5.04, 5.41, 48.33], [3.98, 3.41, 49.01], [2.48, 3.41, 46.92], [0.92, 5.41, 46.76], [5.38, 5.41, 44.8], [4.04, 3.41, 44.87], [2.47, 3.41, 42.86], [0.9, 5.41, 42.86], [5.4, 5.4, 40.89], [4.07, 3.4, 40.89], [2.47, 3.41, 38.92], [0.9, 5.41, 38.92], [5.4, 5.4, 36.94], [4.07, 3.4, 36.95], [2.47, 3.41, 34.97], [0.9, 5.41, 34.97], [5.4, 5.4, 33.0], [4.07, 3.4, 33.0], [2.46, 3.41, 31.05], [0.88, 5.42, 31.03], [5.39, 5.42, 29.02], [4.08, 3.41, 29.05], [2.11, 3.42, 27.51], [0.7, 5.39, 26.96], [5.04, 9.42, 48.33], [3.98, 7.41, 49.01], [2.48, 7.42, 46.92], [0.92, 9.42, 46.76], [5.38, 9.42, 44.8], [4.04, 7.42, 44.87], [2.47, 7.41, 42.86], [0.9, 9.42, 42.86], [5.4, 9.41, 40.89], [4.07, 7.4, 40.89], [2.47, 7.41, 38.92], [0.9, 9.42, 38.92], [5.4, 9.41, 36.94], [4.07, 7.4, 36.95], [2.47, 7.41, 34.97], [0.9, 9.42, 34.97], [5.4, 9.41, 33.0], [4.07, 7.4, 33.0], [2.48, 7.42, 31.03], [0.88, 9.41, 31.03], [5.42, 9.42, 29.01], [4.05, 7.42, 29.0], [2.11, 7.39, 27.4], [0.74, 9.43, 26.96]], "relaxed_positions_A": [[5.85, 4.27, 7.0], [2.92, 1.77, 6.99], [4.39, 3.01, 8.22], [1.46, 3.01, 8.21], [5.85, 1.74, 9.42], [2.92, 4.28, 9.43], [2.93, 1.28, 11.88], [0.0, 4.73, 11.88], [1.46, 0.0, 13.08], [4.39, 0.0, 13.08], [2.93, 4.73, 14.27], [0.0, 1.28, 14.27], [0.0, 4.29, 16.7], [2.93, 1.72, 16.7], [4.39, 3.0, 17.9], [1.46, 3.0, 17.9], [0.0, 1.72, 19.09], [2.93, 4.29, 19.09], [2.6, 1.29, 21.44], [0.5, 4.74, 22.15], [1.13, 0.08, 22.72], [4.09, 0.08, 22.67], [3.43, 5.51, 24.59], [5.51, 1.41, 23.81], [5.85, 10.27, 7.0], [2.92, 7.78, 6.99], [4.39, 9.02, 8.22], [1.46, 9.02, 8.21], [5.85, 7.75, 9.42], [2.92, 10.29, 9.43], [2.93, 7.29, 11.88], [0.0, 10.73, 11.88], [1.46, 6.01, 13.08], [4.39, 6.01, 13.08], [2.93, 10.73, 14.27], [0.0, 7.29, 14.27], [0.0, 10.29, 16.7], [2.93, 7.73, 16.7], [4.39, 9.01, 17.9], [1.46, 9.01, 17.9], [0.0, 7.73, 19.09], [2.93, 10.29, 19.09], [3.41, 7.17, 21.52], [5.55, 10.75, 21.55], [1.94, 6.28, 23.02], [4.9, 6.29, 23.0], [2.63, 10.93, 24.01], [0.49, 7.84, 23.8], [5.04, 1.41, 48.33], [3.98, 11.43, 49.01], [2.48, 11.43, 46.92], [0.92, 1.42, 46.76], [5.38, 1.42, 44.8], [4.04, 11.43, 44.86], [2.47, 11.43, 42.86], [0.9, 1.42, 42.86], [5.4, 1.41, 40.89], [4.07, 11.42, 40.89], [2.47, 11.43, 38.92], [0.9, 1.42, 38.92], [5.4, 1.41, 36.94], [4.07, 11.42, 36.94], [2.47, 11.43, 34.97], [0.9, 1.42, 34.97], [5.4, 1.41, 33.0], [4.07, 11.42, 33.0], [2.48, 11.41, 31.02], [0.89, 1.4, 31.04], [5.43, 1.41, 29.04], [4.1, 11.42, 29.01], [2.15, 11.42, 27.43], [0.77, 1.43, 27.01], [5.04, 5.42, 48.33], [3.98, 3.42, 49.01], [2.48, 3.42, 46.92], [0.92, 5.42, 46.76], [5.38, 5.42, 44.8], [4.04, 3.42, 44.86], [2.47, 3.42, 42.86], [0.9, 5.42, 42.86], [5.4, 5.41, 40.89], [4.07, 3.41, 40.89], [2.47, 3.42, 38.92], [0.9, 5.42, 38.92], [5.4, 5.41, 36.94], [4.07, 3.41, 36.94], [2.47, 3.42, 34.97], [0.9, 5.42, 34.97], [5.4, 5.41, 33.0], [4.07, 3.41, 33.0], [2.47, 3.41, 31.04], [0.89, 5.42, 31.02], [5.4, 5.42, 29.02], [4.09, 3.41, 29.04], [2.12, 3.43, 27.51], [0.7, 5.4, 26.95], [5.04, 9.43, 48.33], [3.98, 7.42, 49.01], [2.48, 7.42, 46.92], [0.92, 9.43, 46.76], [5.38, 9.43, 44.8], [4.04, 7.43, 44.86], [2.47, 7.42, 42.86], [0.9, 9.43, 42.86], [5.4, 9.42, 40.89], [4.07, 7.41, 40.89], [2.47, 7.42, 38.92], [0.9, 9.43, 38.92], [5.4, 9.42, 36.94], [4.07, 7.41, 36.94], [2.47, 7.42, 34.97], [0.9, 9.43, 34.97], [5.4, 9.42, 33.0], [4.07, 7.41, 33.0], [2.48, 7.42, 31.02], [0.89, 9.42, 31.03], [5.43, 9.42, 29.01], [4.07, 7.42, 29.0], [2.11, 7.4, 27.41], [0.73, 9.44, 26.95]], "largest_force_eV_per_A": 0.016}, "run_times": ["structure search with the learned potential PET-MAD and D3 (120 atoms): 201 s on 16 vCPUs (Intel Xeon).", "r²SCAN+rVV10 potentials and edges of a bulk crystal in our DFT code, 2 runs (4 to 6 atoms): 5 to 6 s each on 16 vCPUs (AMD EPYC).", "HSE06 band edges of a bulk crystal in our DFT code, 2 runs (4 to 6 atoms): 8 to 11 s each on 16 vCPUs (AMD EPYC).", "r²SCAN+rVV10 relaxation of a slab in our DFT code, 5 runs (48 to 120 atoms): 55 to 619 s each on 16 vCPUs (AMD EPYC, Intel Xeon).", "r²SCAN+rVV10 single point of a slab in our DFT code, 5 runs (48 to 120 atoms): 32 to 241 s each on 16 vCPUs (AMD EPYC, Intel Xeon)."]}